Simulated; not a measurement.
{"property": "nucleation of a metal on a surface: a small cluster, flat against heaped", "metal": "Al", "atoms": 2, "substrate": "Pt(111)", "series": ["Al clusters on Pt(111), by the number of atoms", "Clusters of 2 atoms on Pt(111), by the metal", "Clusters of 2 Al atoms, by the substrate"], "slab": "The slab was cut from the bulk crystal, and its lowest 32 atoms are held. Its cell has 64 atoms.", "method": "Plane-wave PAW DFT, with a dipole correction, a 3×3 k-mesh and 0.15 eV of Gaussian smearing, from which the energies are extrapolated to none. r²SCAN+rVV10 (cutoff 570 eV) chose the structures. RPBE (420 eV) and PBEsol (420 eV) relaxed those again wherever they give a value, with no wider search. Each of these has its own lattice constant. In the DFT code each final energy had a search for lower electronic states with collinear spins, which doesn't try every magnetic order. There is no spin–orbit, zero-point or thermal term, and no vibrations were calculated. The free atom is in each method's lowest state, which needn't be the real atom's.", "search": "The learned potentials PET-MAD-S v1.6.0 and PET-OMat-S v1.0.0 (with D3) relaxed 200 random, grown and altered starts, and any that split or came within 4.3 Å of its periodic image was dropped. r²SCAN+rVV10 at 450 eV on a 2×2 k-mesh shifted off Γ began to relax 6 of their low structures, and went on with 3, of which 2 had the full settings. A potential also chose some of the relaxations' steps, but every structure here ends on DFT's own forces (at most 0.06 eV/Å, or 0.08 in the other relaxed methods).", "definitions": "A cluster is heaped if an atom sits on top of others, or stands over 1.2 Å above one and clearly further from the slab, so an upright one counts. Any other is called flat, and can be tilted, puckered or even three-dimensional. Either may be a saddle. One under which a bond of the slab has parted counts apart, as reacted. Reactions, alloying and defects weren't searched for. But for their difference, the energies are of the lower of flat and heaped, and a positive binding is a gain.", "known_errors": "This method missed our own marks against measurements. In r²SCAN+rVV10, dimers' binding on metals had a median error of 47% (0.09 eV; always guessing the measured median gives 34%), too strong in 6 of 14, with the right sign in 10 of 11 changes over 0.1 eV. Lone atoms' binding, nearly all on metals, had a median error of 26% (0.53 eV; always guessing the measured median gives 15%), too strong in 21 of 26, with the right sign in 48 of 62 changes over 0.1 eV. Whether the flat cluster of six is the lower gave the observed wetting in 50 of 59 pairs, and wrongly said 'wets' in 9 and 'does not wet' in 0, while guessing that metals alone are wetted gets 50. No nitride, silica or passivated face was among these. A search of twice the effort from another seed, on 25 random pairs of this sort, ended over 0.1 eV lower for 8 of 129 structures and as much higher for 1 (by at most 1.2 eV, or 11% of that one's binding against free atoms). It found 6 forms that the first hadn't, and missed 3. With a denser mesh (and a metal one layer thicker) or a wider sheet, the binding per atom of 12 clusters of four against free atoms moved by at most 0.09 eV (2%). Heaped less flat moved by at most 0.11 eV (10% of its mean size), but for one case whose new search missed the lowest heap, by 2.0 eV.", "doubts": ["Some of these results are doubtful; see the notes after them."], "energies_eV": {"binding per atom, against lone adatoms": {"r²SCAN+rVV10": -0.06, "RPBE": -0.05, "PBEsol": -0.05}, "binding of the last atom, against a lone adatom": {"r²SCAN+rVV10": -0.12, "RPBE": -0.1, "PBEsol": -0.1}, "energy per atom over the bulk metal": {"r²SCAN+rVV10": -1.48, "RPBE": -1.21, "PBEsol": -1.32}, "binding per atom, against free atoms": {"r²SCAN+rVV10": 5.22, "RPBE": 4.37, "PBEsol": 5.13}}, "agreement_on_the_sign": {"binding per atom, against lone adatoms": "all 3 methods agree"}, "forms_not_found": {"heaped": "The potentials' search gave no heaped structure, so DFT tried none."}, "structures_in_r²SCAN+rVV10": {"surface_cell_ang": [[11.1, 0.0], [5.55, 9.62]], "flat": {"shape": "a line", "raised_atoms": 0, "distances_between_neighbours_ang": [2.83], "each_atom's_nearest_in_the_slab_ang": ["Pt 2.40, Pt 2.40, Pt 2.45", "Pt 2.40, Pt 2.40, Pt 2.45"], "heights_over_the_clean_slab's_highest_atom_but_H_ang": [1.84, 1.84], "largest_move_of_a_slab_atom_but_H_ang": 0.13, "bader_charge_e": 2.96, "atoms'_Hirshfeld_moments_muB": [0.0, 0.0], "moment_of_the_cell_muB": 0.0, "work_function_eV": 5.01, "binding_within_the_cluster_lifted_off_and_frozen_eV": 1.61, "binding_of_that_frozen_cluster_to_the_slab_eV": 8.82, "distance_to_its_periodic_image_ang": 8.3, "atoms_from_its_middle_ang": ["Al 1.42 0.00 0.00", "Al -1.42 0.00 0.00"], "nearest_slab_atoms_ang": ["Pt 2.83 0.88 -1.73", "Pt -2.83 0.88 -1.73", "Pt -1.40 -1.64 -1.76", "Pt 1.40 -1.64 -1.76", "Pt 0.00 0.92 -1.78"]}}, "lone_adatom": {"binding_against_the_free_atom_eV": {"r²SCAN+rVV10": 5.28, "RPBE": 4.42, "PBEsol": 5.18}, "in_r²SCAN+rVV10": {"each_atom's_nearest_in_the_slab_ang": ["Pt 2.39, Pt 2.39, Pt 2.39"], "heights_over_the_clean_slab's_highest_atom_but_H_ang": [1.77], "largest_move_of_a_slab_atom_but_H_ang": 0.11, "bader_charge_e": 1.56, "atoms'_Hirshfeld_moments_muB": [0.0], "moment_of_the_cell_muB": 0.0, "work_function_eV": 5.27}}, "free_atom's_unpaired_electrons": {"r²SCAN+rVV10": 1.0, "RPBE": 1.0, "PBEsol": 1.0}, "bulk_metal_cohesive_energy_eV": {"r²SCAN+rVV10": 3.74, "RPBE": 3.16, "PBEsol": 3.81}, "clean_slab_in_r²SCAN+rVV10": {"work_function_eV": 5.83}, "notes_on_the_results": {"doubts": ["The program questioned the state or energy of the lone adatom in r²SCAN+rVV10 (unconfirmed_nonmagnetic_state), the flat cluster in r²SCAN+rVV10 (unconfirmed_nonmagnetic_state) and the clean slab in r²SCAN+rVV10 (unconfirmed_nonmagnetic_state)."]}, "run_times": ["search for a cluster's structures on the learned potential PET-MAD-S v1.6.0, 2 runs (65 to 66 atoms): 157 to 409 s each on 8 vCPUs (AMD EPYC, Intel Xeon).", "search for a cluster's structures on the learned potential PET-OMat-S v1.0.0, 2 runs (65 to 66 atoms): 60 to 214 s each on 8 vCPUs (AMD EPYC).", "r²SCAN+rVV10 points of a first look at a cluster (first steps chosen on PET-MAD-S v1.6.0, corrected to them), in the DFT code, 5 runs (65 to 66 atoms): 102 to 214 s each on 8 vCPUs (AMD EPYC 9755, Intel Xeon).", "r²SCAN+rVV10 points of a first look at a cluster (first steps chosen on PET-OMat-S v1.0.0, corrected to them), in the DFT code, 5 runs (65 to 66 atoms): 117 to 171 s each on 8 vCPUs (AMD EPYC, AMD EPYC 9755, Intel Xeon).", "r²SCAN+rVV10 points that relax a cluster (first steps chosen on PET-OMat-S v1.0.0, corrected to them), in the DFT code, 3 runs (66 atoms): 93 to 179 s each on 8 vCPUs (AMD EPYC, Intel Xeon).", "r²SCAN+rVV10 points that relax a cluster, with the search for lower states (first steps chosen on PET-OMat-S v1.0.0, corrected to them), in the DFT code, 2 runs (66 atoms): 2,326 to 2,499 s each on 16 vCPUs (AMD EPYC, Intel Xeon 6975P-C).", "RPBE points that relax a cluster, with the search for lower states (first steps chosen on PET-OMat-S v1.0.0, corrected to them), in the DFT code (66 atoms): 266 s on 16 vCPUs (AMD EPYC).", "PBEsol points that relax a cluster, with the search for lower states (first steps chosen on PET-OMat-S v1.0.0, corrected to them), in the DFT code (66 atoms): 272 s on 16 vCPUs (AMD EPYC).", "r²SCAN+rVV10 single points of a cluster lifted off its slab, with the search for lower states, in the DFT code (2 atoms): 122 s on 8 vCPUs (AMD EPYC).", "r²SCAN+rVV10 relaxation of a bulk metal in the DFT code, 2 runs (1 atoms): 8 to 10 s each on 8 vCPUs (AMD EPYC).", "r²SCAN+rVV10 relaxation of a clean slab (64 atoms): 1,305 s on 16 vCPUs (AMD EPYC).", "test of whether clusters break a slab's bonds, on the learned potential PET-MAD-S v1.6.0 (68 atoms): 128 s on 4 vCPUs (AMD EPYC).", "test of whether clusters break a slab's bonds, on the learned potential PET-OMat-S v1.0.0 (68 atoms): 80 s on 4 vCPUs (AMD EPYC).", "r²SCAN+rVV10 points that relax a cluster, with the search for lower states (first steps chosen on PET-MAD-S v1.6.0, corrected to them), in the DFT code, 2 runs (65 atoms): 2,025 to 2,552 s each on 16 vCPUs (AMD EPYC, Intel Xeon).", "RPBE relaxation of a bulk metal in the DFT code, 2 runs (1 atoms): 6 to 8 s each on 8 vCPUs (AMD EPYC).", "RPBE relaxation of a clean slab, 2 runs (64 atoms): 14 to 230 s each on 16 vCPUs (AMD EPYC).", "RPBE points that relax a cluster, with the search for lower states (first steps chosen on PET-MAD-S v1.6.0, corrected to them), in the DFT code (65 atoms): 361 s on 16 vCPUs (Intel Xeon).", "PBEsol relaxation of a bulk metal in the DFT code, 2 runs (1 atoms): 5 to 7 s each on 8 vCPUs (AMD EPYC).", "PBEsol relaxation of a clean slab, 2 runs (64 atoms): 18 to 236 s each on 16 vCPUs (AMD EPYC).", "PBEsol points that relax a cluster, with the search for lower states (first steps chosen on PET-MAD-S v1.6.0, corrected to them), in the DFT code (65 atoms): 373 s on 16 vCPUs (Intel Xeon 6975P-C).", "r²SCAN+rVV10 single point of a clean slab, with the search for lower states, in the DFT code (64 atoms): 1,321 s on 16 vCPUs (AMD EPYC).", "r²SCAN+rVV10 states of a free atom in the DFT code (1 atoms): 332 s on 8 vCPUs (AMD EPYC).", "RPBE single point of a clean slab, with the search for lower states, in the DFT code (64 atoms): 271 s on 16 vCPUs (AMD EPYC).", "RPBE states of a free atom in the DFT code (1 atoms): 41 s on 8 vCPUs (AMD EPYC).", "PBEsol single point of a clean slab, with the search for lower states, in the DFT code (64 atoms): 246 s on 16 vCPUs (AMD EPYC).", "PBEsol states of a free atom in the DFT code (1 atoms): 65 s on 8 vCPUs (AMD EPYC)."]}